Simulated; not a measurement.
{"material": "amorphous Al₅₂La₂₉Ta₁₀Si₉ oxide", "family": "silicate, aluminate and oxynitride glasses", "design": {"Al": 52, "Mg": 0, "Sr": 0, "La": 29, "Y": 0, "Sc": 0, "Ta": 10, "Ti": 0, "nitrogen": 0}, "nominal_atomic_percent": {"Al": 19.66, "La": 10.96, "Ta": 3.78, "Si": 3.4, "O": 62.19}, "method": "One small cell of this glass, which a learned potential quenched from the melt. r²SCAN in the DFT code relaxed the atoms without spin, in a cell whose volume the potential had set, and HSE06 was run on the result. A gap lies between a cell's highest filled and lowest empty levels at Γ, so tail and defect states count. The formation energy is from the elements' crystals and O₂ and N₂ molecules, with no correction. The quench is many orders of magnitude faster than any real melt's, and the glass has no hydrogen or pores, so a deposited film may be denser or lighter. This composition may crystallise or unmix when it is really melted.", "check_against_measurements": "None of these values has been checked against measurements.", "atoms_in_the_cell": {"Al": 16, "La": 9, "O": 51, "Si": 3, "Ta": 3}, "shows_crystalline_order": false, "formation_energy_ev_per_atom": -3.302, "r2scan_gap_ev": 4.381, "hse06_gap_ev": 5.539, "relaxation": {"converged": true, "steps": 7, "energy_change_ev": -0.129, "largest_force_left_ev_per_angstrom": 0.056}, "structure_from_the_learned_potential": {"cubic_cell_side_angstrom": 10.38, "positions_angstrom": {"Al": [[5.456, 10.187, 5.757], [1.122, 2.365, 8.25], [4.535, 10.134, 2.714], [3.296, 1.174, 6.87], [3.802, 8.593, 7.491], [4.766, 3.11, 5.846], [2.492, 9.407, 4.9], [1.404, 7.369, 8.86], [3.942, 2.932, 2.872], [1.458, 2.94, 5.015], [9.659, 1.151, 0.186], [6.709, 9.991, 8.473], [0.221, 10.281, 2.911], [2.158, 4.6, 9.817], [1.033, 2.925, 2.04], [7.431, 9.244, 3.634]], "La": [[6.342, 5.32, 3.277], [2.701, 7.071, 2.136], [2.523, 0.027, 10.252], [6.517, 1.81, 1.284], [6.741, 8.114, 0.71], [9.345, 5.142, 0.025], [6.116, 5.995, 7.15], [9.325, 0.576, 5.784], [10.059, 5.202, 6.628]], "O": [[6.056, 10.294, 10.05], [1.519, 4.757, 5.232], [2.988, 8.392, 8.98], [10.184, 2.597, 4.2], [1.253, 0.094, 4.309], [5.392, 9.417, 7.412], [4.225, 9.837, 4.441], [1.513, 6.193, 10.284], [0.362, 1.269, 1.691], [5.107, 3.237, 4.146], [6.328, 3.519, 6.876], [2.234, 2.979, 3.316], [6.011, 3.245, 9.652], [0.702, 8.78, 9.824], [0.639, 8.849, 1.954], [10.052, 4.091, 2.173], [6.286, 10.036, 2.5], [7.046, 9.9, 5.218], [7.102, 7.603, 3.11], [8.502, 4.265, 8.231], [7.602, 1.016, 7.777], [4.181, 1.353, 2.117], [8.218, 6.875, 6.616], [5.006, 1.36, 6.427], [3.869, 5.924, 3.847], [0.52, 2.344, 6.582], [7.787, 2.875, 2.929], [2.764, 1.629, 8.434], [2.839, 9.847, 6.605], [3.549, 9.124, 1.704], [1.829, 6.637, 7.184], [2.189, 7.726, 4.541], [9.089, 7.361, 0.734], [4.212, 4.79, 6.261], [9.025, 9.992, 3.571], [6.242, 6.324, 9.33], [4.861, 3.883, 1.672], [3.822, 4.879, 9.405], [0.426, 1.175, 9.308], [9.959, 6.916, 8.445], [8.421, 2.334, 10.185], [7.188, 5.124, 1.061], [2.986, 2.453, 5.754], [8.649, 4.812, 4.472], [8.992, 9.953, 0.605], [1.929, 3.399, 0.657], [7.793, 8.607, 8.613], [0.958, 4.077, 8.624], [9.757, 9.08, 6.863], [4.874, 6.544, 1.275], [4.306, 7.349, 6.395]], "Si": [[9.104, 3.617, 3.476], [8.931, 7.952, 7.639], [10.016, 8.662, 0.654]], "Ta": [[5.343, 5.044, 0.139], [2.941, 6.101, 5.558], [7.311, 2.829, 8.372]]}}, "structure_relaxed_by_dft": {"cubic_cell_side_angstrom": 10.38, "positions_angstrom": {"Al": [[5.466, 10.187, 5.766], [1.138, 2.359, 8.248], [4.55, 10.137, 2.717], [3.297, 1.168, 6.876], [3.782, 8.595, 7.487], [4.78, 3.101, 5.833], [2.499, 9.412, 4.883], [1.378, 7.375, 8.845], [3.94, 2.918, 2.876], [1.458, 2.935, 5.02], [9.646, 1.172, 0.182], [6.708, 10.008, 8.47], [0.216, 10.305, 2.891], [2.147, 4.625, 9.796], [1.045, 2.955, 2.029], [7.439, 9.25, 3.634]], "La": [[6.363, 5.304, 3.292], [2.694, 7.047, 2.15], [2.486, 0.021, 10.277], [6.521, 1.855, 1.306], [6.703, 8.182, 0.727], [9.278, 5.17, 0.041], [6.131, 5.987, 7.183], [9.321, 0.576, 5.79], [10.075, 5.219, 6.619]], "O": [[6.072, 10.302, 10.052], [1.535, 4.757, 5.251], [2.983, 8.398, 8.989], [10.203, 2.595, 4.21], [1.273, 0.093, 4.271], [5.372, 9.422, 7.424], [4.242, 9.839, 4.442], [1.497, 6.211, 10.274], [0.363, 1.302, 1.682], [5.132, 3.193, 4.133], [6.35, 3.509, 6.847], [2.233, 3.001, 3.319], [5.976, 3.237, 9.612], [0.657, 8.796, 9.769], [0.659, 8.9, 1.898], [10.046, 4.096, 2.168], [6.302, 10.071, 2.494], [7.05, 9.867, 5.23], [7.077, 7.622, 3.088], [8.472, 4.269, 8.237], [7.601, 1.025, 7.763], [4.145, 1.335, 2.1], [8.201, 6.885, 6.603], [5.008, 1.357, 6.436], [3.839, 5.869, 3.831], [0.526, 2.314, 6.59], [7.835, 2.795, 2.952], [2.777, 1.61, 8.449], [2.829, 9.845, 6.59], [3.6, 9.086, 1.712], [1.814, 6.644, 7.186], [2.224, 7.729, 4.539], [9.068, 7.389, 0.756], [4.217, 4.781, 6.248], [9.028, 10.016, 3.568], [6.352, 6.255, 9.388], [4.848, 3.857, 1.657], [3.831, 4.933, 9.439], [0.437, 1.195, 9.328], [9.923, 6.901, 8.447], [8.398, 2.331, 10.168], [7.194, 5.002, 1.135], [2.989, 2.453, 5.764], [8.642, 4.791, 4.46], [8.976, 9.977, 0.602], [1.944, 3.446, 0.661], [7.776, 8.613, 8.601], [0.972, 4.073, 8.601], [9.765, 9.071, 6.868], [4.896, 6.537, 1.277], [4.299, 7.321, 6.424]], "Si": [[9.123, 3.593, 3.483], [8.914, 7.949, 7.632], [10.0, 8.69, 0.629]], "Ta": [[5.342, 5.057, 0.165], [2.955, 6.085, 5.558], [7.297, 2.831, 8.377]]}}, "run_times": ["a learned potential's quench at 7 K/ps in LAMMPS, 4 melts to a run, 4 runs (399 to 402 atoms): 2,458 to 2,512 s each on 4 vCPUs (Intel Xeon).", "a learned potential's quench of 6 small cells in LAMMPS (82 atoms): 144 s on 4 vCPUs (Intel Xeon).", "r²SCAN relaxation, 6 runs (79 to 82 atoms): 30 to 78 s each on 16 vCPUs (AMD EPYC, Intel Xeon).", "r²SCAN single point, 6 runs (79 to 82 atoms): 7 to 22 s each on 16 vCPUs (AMD EPYC, Intel Xeon).", "HSE06 single point, 6 runs (79 to 82 atoms): 14 to 25 s each on 16 vCPUs (AMD EPYC, Intel Xeon)."]}